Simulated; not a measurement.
{"formula": "Fr2RbYF6", "space_group": "Fm-3m", "property": "Bader charges", "method": {"name": "r²SCAN, with Bader's analysis of the density", "program": "our DFT code", "known_error": "In our tests on over 100 crystals, our DFT code's and VASP's mean charges of an element differed by 0.01 e in the median, and by about 0.3 e at most, in perchlorates, where our DFT code's match a calculation with all the electrons."}, "notes": ["A Bader charge is not an oxidation state: in a salt it's usually smaller, and in an alloy it also counts how the atoms share the space.", "Our own script averages the atoms' charges, and gives any maximum of the density on a bond between two like atoms of a non-metal or metalloid to those atoms.", "The values leave out spin–orbit coupling.", "The remaining notes are on the crystal's structure and ground state.", "Nearly all the compounds of Fr from which the hull is built are copies of like elements' compounds, so a missing competing phase is likelier than usual.", "The gap of a halide in r²SCAN is typically 25 to 35% too narrow, by our tests."], "structure": {"cell": {"a": 9.707}, "sites": [["Fr", "8c", 0.25, 0.25, 0.25], ["Rb", "4a", 0, 0, 0], ["Y", "4b", 0.5, 0.5, 0.5], ["F", "24e", 0.2767, 0, 0]], "relaxed_in": "r²SCAN", "starting_structure": "a guess, made by putting other elements into another crystal's structure, with its cell estimated from like compounds, by learned potentials and a fit to DFT's volumes"}, "values": {"mean_charges_e": {"Fr": 0.94, "Rb": 0.9, "Y": 2.35, "F": -0.85}, "mean_basin_volumes_Å3": {"Fr": 42.2, "Rb": 24.1, "Y": 12.1, "F": 18.0}}, "ground_state": {"method": "r²SCAN", "program": "our DFT code", "energy_above_hull_meV_per_atom": 0, "magnetic_order": "none"}, "run_times": {"this_property": ["Our DFT code, r²SCAN single point with Bader charges (10 atoms, 6×6×6 k-mesh): 22 s on 4 vCPUs (Intel Xeon)."]}}